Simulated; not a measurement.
{"title": "Diffusion of Ar through IrO₂, as an interstitial", "series": ["Ar in conducting borides, oxides and phosphides, between the sites", "Light impurities in IrO₂, between the sites"], "method": "Plane-wave PAW DFT in VASP 6.6.1, in a neutral periodic cell of the ideal crystal, of fixed size, with no spin–orbit coupling. The supercells have no spin, though PBEsol tested the guest's main structures for a moment. The learned potentials PET-MAD-S 1.6 and PET-OMat-S 1.0 proposed structures and shaped the optimiser's steps, and give none of the values. r²SCAN relaxed them with quicker settings: a coarse 2×2×2 k-mesh, a smearing of 0.2 eV, a cutoff of 400 eV, and softer PAW datasets, some with fewer semicore shells. Those also gave the guest's force constants, by central differences with the host held still. Its final energies are single points at 500 eV, with the recommended or harder datasets, on a 5×5×5 mesh in the coarse mesh's density (Harris's energy), extrapolated from a smearing of 0.1 eV to none. For those each structure was given any symmetry that it had within 0.1 Å, and stretched to those datasets' lattice, which was relaxed at 800 eV. r²SCAN+rVV10, PBEsol and RPBE gave single points at those structures on the coarse mesh, stretched to each one's own lattice (for r²SCAN+rVV10 only to first order, by the pressure), and take r²SCAN's correction for the mesh and its force constants. Each relaxed its own gases and elements.", "search": "Between them the potentials found 20 forms and tried 87 paths. r²SCAN's runs on those that could matter numbered 24 for single points, 2 for relaxations and 4 for searches for saddles. Each new saddle that converged was followed down to its ends. Twenty random cases were searched again, harder and from another seed but with the same potentials. They gave no path that was over 0.02 eV (1%) lower. The guest may push out a host atom that stays near, but the crystal has no other defect. In a real film, grain boundaries are often much faster than the lattice.", "definitions": "A migration barrier is the highest saddle of the lowest path found on which the guest can travel without end in those directions, over its lowest form. Directions are on the conventional cell's three axes. The diffusivity is a lone interstitial's, from harmonic transition-state theory for each hop found, summed over the crystal's network of them. It counts only the guest's own vibrations, and leaves out the host's, tunnelling, recrossing, expansion, melting and changes of phase. The theory fails where a barrier is under a few kT, and an error of 0.1 eV is 0.75 decades at 400 °C. The activation energy and D₀ are those of the tangent to ln D against 1/kT. The permeability is the interstitials' steady flux times a film's thickness, with 1 bar of each named gas on one side and no guest on the other. It assumes a dilute solution, surfaces in equilibrium with the gases, and that no compound of the guest forms, so under a reactive gas it's only a coefficient, to be scaled down to the guest's real activity. A relaxation volume is the defect's swelling of the crystal at a fixed shape: the rise in the cell's pressure times its volume, over the bulk modulus for an even scaling of the perfect crystal. A free crystal's can differ much where the crystal is anisotropic or its atoms shift under pressure, and a small one even in sign. The strain energy is roughly what the even swelling would release, and hasn't been taken off.", "known_errors": "We found no sound measurement for this sort of guest and host, so these values are unchecked. In tests, a still finer mesh moved barriers by up to 0.04 eV (3%) in eight cases, harder datasets at 600 eV by up to 0.01 eV (1%) in six, and a self-consistent density by as much in five. The fine mesh's own correction can be 0.2 eV (about 10%), so the path that the coarse one chose may not be quite the lowest. The cell's size wasn't tested. Relaxation volumes come from the coarse mesh, and were up to 12% off for five interstitials, and probably about 20% for copper's vacancy, though one doubtful test gave 50%. A hop that seemed to lie well under the highest had only one single point, which can miss its top.", "doubts": ["Some of these results are doubtful; see the notes after them."], "host": {"name": "IrO₂", "structure": "rutile", "space_group": "P4_2/mnm (136)", "r²SCAN lattice constants, Å": [4.505, 4.505, 3.177], "r²SCAN bulk modulus, under a uniform stretch with no relaxation, GPa": 307, "supercell": "144 sites, about 13 Å or more from their images", "formation energy, eV per atom": {"r²SCAN": -0.89, "r²SCAN+rVV10": -0.94, "PBEsol": -0.85, "RPBE": -0.58}, "r²SCAN mean Bader charges, e": {"Ir": 1.75, "O": -0.87}}, "traps": "In r²SCAN, the Ir vacancy binds this guest by 4.51 eV. In r²SCAN, the O vacancy binds this guest by 4.35 eV. With vacancies in equilibrium, r²SCAN has at most about 10^-6 of the guests as interstitials at 400 °C. So a measured diffusivity would be that much lower, unless the guest moves faster with vacancies, which wasn't calculated. Such traps lower the effective diffusivity, but not the steady permeation by interstitials.", "values": {"migration barrier along [0 0 1], eV": {"static": {"r²SCAN": 0.23, "r²SCAN+rVV10": 0.23, "PBEsol": 0.25, "RPBE": 0.19}, "with zero-point energies": {"r²SCAN": 0.22, "r²SCAN+rVV10": 0.21, "PBEsol": 0.23, "RPBE": 0.17}}, "migration barrier in all three dimensions, eV": {"static": {"r²SCAN": 2.67, "r²SCAN+rVV10": 2.85, "PBEsol": 2.76, "RPBE": 2.13}, "with zero-point energies": {"r²SCAN": 2.66, "r²SCAN+rVV10": 2.84, "PBEsol": 2.75, "RPBE": 2.11}}, "agreement": "r²SCAN, r²SCAN+rVV10, PBEsol and RPBE put the lowest static barrier from 0.19 to 0.25 eV, a spread of 26% of r²SCAN's value.", "diffusivity in the fastest direction": {"direction, in r²SCAN at 400 °C": "along [0 0 1]", "log₁₀ D, with D in m²/s": {"100 °C": {"r²SCAN": -9.9, "r²SCAN+rVV10": -9.8, "PBEsol": -10.1, "RPBE": -9.3}, "400 °C": {"r²SCAN": -8.5, "r²SCAN+rVV10": -8.4, "PBEsol": -8.6, "RPBE": -8.1}, "800 °C": {"r²SCAN": -7.8, "r²SCAN+rVV10": -7.8, "PBEsol": -7.9, "RPBE": -7.6}}, "activation energy at 400 °C, eV": {"r²SCAN": 0.23, "r²SCAN+rVV10": 0.23, "PBEsol": 0.25, "RPBE": 0.19}, "log₁₀ D₀ at 400 °C, with D₀ in m²/s": {"r²SCAN": -6.7, "r²SCAN+rVV10": -6.7, "PBEsol": -6.7, "RPBE": -6.7}}, "diffusivity in the slowest direction": {"direction, in r²SCAN at 400 °C": "within the (0 0 1) plane", "log₁₀ D, with D in m²/s": {"100 °C": {"r²SCAN": -42.2, "r²SCAN+rVV10": -44.6, "PBEsol": -43.4, "RPBE": -34.9}, "400 °C": {"r²SCAN": -26.2, "r²SCAN+rVV10": -27.5, "PBEsol": -26.8, "RPBE": -22.1}, "800 °C": {"r²SCAN": -18.7, "r²SCAN+rVV10": -19.6, "PBEsol": -19.2, "RPBE": -16.2}}, "activation energy at 400 °C, eV": {"r²SCAN": 2.67, "r²SCAN+rVV10": 2.85, "PBEsol": 2.76, "RPBE": 2.12}, "log₁₀ D₀ at 400 °C, with D₀ in m²/s": {"r²SCAN": -6.2, "r²SCAN+rVV10": -6.2, "PBEsol": -6.2, "RPBE": -6.2}}, "log₁₀ of the permeability in the fastest direction, in atoms m⁻¹ s⁻¹": {"under Ar": {"100 °C": {"r²SCAN": -113.1, "r²SCAN+rVV10": -109.1, "PBEsol": -105.8, "RPBE": -114.7}, "400 °C": {"r²SCAN": -56.1, "r²SCAN+rVV10": -53.9, "PBEsol": -52.0, "RPBE": -57.0}, "800 °C": {"r²SCAN": -29.6, "r²SCAN+rVV10": -28.2, "PBEsol": -27.1, "RPBE": -30.2}}}}, "the lowest form, in r²SCAN": {"form": "The guest lies 1.64 Å from the nearest site, which is one of O.", "guest's nearest atoms' distances, Å": {"O": [2.26, 2.26, 2.44, 2.44, 2.44, 2.44], "Ir": [2.36, 2.36, 2.83, 2.83, 2.83, 2.83]}, "guest's Bader charge, e": 0.05, "guest's Bader volume, Å³": 12.3, "quanta of the guest's vibrations, meV": [29, 45, 54], "relaxation volume, Å³": 10.3, "strain energy of the fixed cell, eV": 0.07, "atoms around the guest (x y z from it, Å)": "O -1.86 1.29 0.00; O 1.86 -1.29 0.00; Ir 0.02 2.36 0.00; Ir -0.02 -2.36 0.00; O -1.01 -1.52 -1.62; O 1.01 1.52 -1.62; O -1.01 -1.52 1.62; O 1.01 1.52 1.62; Ir -2.34 0.05 -1.59; Ir 2.34 -0.05 -1.59; Ir -2.34 0.05 1.59; Ir 2.34 -0.05 1.59; O -3.18 -0.82 0.00; O 3.18 0.82 0.00"}, "the highest saddle for travel along [0 0 1], in r²SCAN": {"on a hop in which": "the guest moves 1.59 Å", "form": "The guest lies 1.82 Å from the nearest site, which is one of O.", "guest's nearest atoms' distances, Å": {"O": [2.3, 2.3, 2.3, 2.3, 2.86, 2.86, 2.86, 2.86], "Ir": [2.51, 2.51, 2.51, 2.51]}, "guest's Bader charge, e": 0.04, "guest's Bader volume, Å³": 12.6, "quanta of the guest's vibrations across the path, meV": [48, 48], "relaxation volume, Å³": 10.2, "strain energy of the fixed cell, eV": 0.06, "atoms around the guest (x y z from it, Å)": "O -1.22 -1.76 -0.84; O 1.22 1.76 -0.84; O -1.76 1.22 0.84; O 1.76 -1.22 0.84; Ir -2.38 0.02 -0.80; Ir 2.38 -0.02 -0.80; Ir 0.02 2.38 0.80; Ir -0.02 -2.38 0.80; O 1.39 -0.87 -2.35; O -1.39 0.87 -2.35; O -0.87 -1.39 2.35; O 0.87 1.39 2.35; Ir -0.03 -2.30 -2.38; Ir 0.03 2.30 -2.38; Ir -2.30 0.03 2.38; Ir 2.30 -0.03 2.38; O -0.83 3.19 -0.80; O 0.83 -3.19 -0.80; O -3.19 -0.83 0.80; O 3.19 0.83 0.80"}, "the highest saddle for travel in all three dimensions, in r²SCAN": {"on a hop in which": "the guest moves 1.71 Å", "form": "The guest lies 1.15 Å from the nearest site, which is one of Ir. Site with no atom of its own within 0.7 Å: Ir (1.1 Å from the guest). An atom of Ir (2.2 Å from the guest) lies off the sites, or shares one.", "guest's nearest atoms' distances, Å": {"Ir": [2.18, 2.8, 2.8], "O": [2.2, 2.2, 2.39, 2.41, 2.62, 2.69]}, "guest's Bader charge, e": 0.14, "guest's Bader volume, Å³": 13.8, "quanta of the guest's vibrations across the path, meV": [42, 56], "relaxation volume, Å³": 21.6, "strain energy of the fixed cell, eV": 0.29, "atoms around the guest (x y z from it, Å)": "Ir -1.45 1.63 0.00; O -0.24 -0.73 -2.07; O -0.24 -0.73 2.07; O 0.30 2.37 0.00; O 2.19 -1.00 0.00; O -2.51 -0.77 0.00; O 0.43 -2.66 0.00; Ir 1.29 -1.83 -1.67; Ir 1.29 -1.83 1.67; O -1.86 1.54 -1.88; O -1.86 1.54 1.88; O 2.59 1.37 -1.57; O 2.59 1.37 1.57; Ir -0.98 0.50 -3.27; Ir -0.98 0.50 3.27"}, "path": {"about": "These hops can be repeated without end, with any steps between forms that differ by under 0.35 Å, which are taken to have no barrier and aren't listed. Energies here are r²SCAN's with the quicker settings, which can be 0.1 eV or more off, over form A, which is the lowest. A form with no energy wasn't fully relaxed in DFT, and its shape may be a learned potential's.", "forms": {"A": {"energy, eV": 0.0, "form": "The guest lies 1.64 Å from the nearest site, which is one of O.", "guest's nearest atoms' distances, Å": {"O": [2.26, 2.26, 2.44, 2.44, 2.44, 2.44], "Ir": [2.36, 2.36, 2.83, 2.83, 2.83, 2.83]}}}, "hops": [{"from": "A", "to": "A", "in which": "the guest moves 1.59 Å", "top, eV": 0.24}]}, "notes_on_the_results": {"doubts": ["The fixed cell holds 0.29 eV of strain with the highest saddle of a further direction, and in a larger one its energy would probably be lower by half of that or more."]}, "run_times": ["a perfect crystal, relaxed in r²SCAN in VASP, 3 runs (1 to 6 atoms): 86 to 685 s each on 32 vCPUs (AMD EPYC, Intel Xeon).", "a perfect crystal, relaxed in PBEsol in VASP, 2 runs (1 to 6 atoms): 42 to 514 s each on 32 vCPUs (AMD EPYC).", "a perfect crystal, relaxed in RPBE in VASP, 2 runs (1 to 6 atoms): 52 to 470 s each on 32 vCPUs (AMD EPYC).", "a perfect crystal, relaxed in r²SCAN+rVV10 in VASP, 2 runs (1 to 6 atoms): 92 to 683 s each on 32 vCPUs (AMD EPYC).", "a reference gas, relaxed in r²SCAN in VASP, with its vibrations, 2 runs (1 to 2 atoms): 55 to 478 s each on 16 vCPUs (AMD EPYC).", "a reference gas, relaxed in PBEsol in VASP, with its vibrations, 2 runs (1 to 2 atoms): 25 to 297 s each on 16 vCPUs (AMD EPYC, Intel Xeon).", "a reference gas, relaxed in RPBE in VASP, with its vibrations, 2 runs (1 to 2 atoms): 31 to 297 s each on 16 vCPUs (AMD EPYC).", "a reference gas, relaxed in r²SCAN+rVV10 in VASP, with its vibrations, 2 runs (1 to 2 atoms): 80 to 1,077 s each on 16 vCPUs (AMD EPYC, Intel Xeon).", "single points in r²SCAN and r²SCAN+rVV10 in VASP, with Bader charges by critic2, and r²SCAN's levels on the fine mesh, 4 runs (144 to 145 atoms): 5,629 to 10,677 s each on 32 vCPUs (AMD EPYC, Intel Xeon).", "a PBEsol single point in VASP, on the coarse mesh, 4 runs (144 to 145 atoms): 1,109 to 1,864 s each on 16 vCPUs (AMD EPYC, Intel Xeon).", "a RPBE single point in VASP, on the coarse mesh, 4 runs (144 to 145 atoms): 1,342 to 2,120 s each on 16 vCPUs (AMD EPYC).", "a search for forms and paths with the learned potential PET-MAD-S 1.6, which only proposes structures (145 atoms): 1,234 s on 8 vCPUs (Intel Xeon).", "a search for forms and paths with the learned potential PET-OMat-S 1.0, which only proposes structures (145 atoms): 735 s on 8 vCPUs (Intel Xeon).", "the choice of the next runs, with any further paths from the learned potential PET-MAD-S 1.6, 7 runs: 2 to 49 s each on 4 vCPUs (AMD EPYC, Intel Xeon).", "a r²SCAN single point in VASP, to screen a proposed structure, 24 runs (145 atoms): 1,067 to 3,410 s each on 16 vCPUs (AMD EPYC, Intel Xeon).", "a r²SCAN relaxation in VASP, with the guest's force constants, 2 runs (145 atoms): 4,200 to 5,551 s each on 32 vCPUs (AMD EPYC).", "a r²SCAN search for a saddle in VASP, with the guest's force constants and a descent to its ends, 4 runs (145 atoms): 7,429 to 22,153 s each on 32 vCPUs (AMD EPYC, Intel Xeon).", "PBEsol single points in VASP, with and without spin, 2 runs (145 atoms): 3,118 to 3,331 s each on 16 vCPUs (AMD EPYC)."]}